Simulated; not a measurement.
{"material": "Pbcn BiVO₄(010) on Cmc2₁ Si₂N₂O(110)", "family": "junctions of semiconductors and insulators", "design": {"substrate": "Si2N2O", "film": "BiVO4 Pbcn", "fit": 1}, "method": "One abrupt interface between two stoichiometric slabs in vacuum, at 0 K, with the film strained to the substrate. Indices are on the axes of each space group's standard setting. Each crystal was relaxed beforehand in r²SCAN+rVV10 in VASP. The learned potential PET-MAD ranked its faces and endings, and with D3 chose the arrangement, and but for magnetic metals and some other magnets set the film's thinning and inner displacements and each slab's far face, which DFT holds as they are. r²SCAN+rVV10 in our DFT code (PAW, 480 eV, dipole correction) relaxed up to 6 Å on each side of the interface, and the same atoms of each slab alone, for up to three pairs of endings. The values are those of the pair with the highest work of separation less the cost of its two cuts, which is the potential's less what the bare slabs gain in DFT. Band edges are those of the unstrained bulk crystals in HSE06, plus any spin–orbit shift from r²SCAN in VASP, lined up by the atoms' potentials in each slab's middle, and followed to the interface along any field there.", "check_against_measurements": {"summary": "The valence offsets were compared with published measurements on 103 pairs, whatever face was measured, and the conduction offsets on 40, many of them derived from measured gaps. They were 0.91 and 0.93 eV off (root mean square). Half of the valence offsets were within 0.38 eV, but 19 missed by over 1 eV, and the worst by 3.9 eV. Sorted afterwards, those with a face that is said to be made neutral by a partly filled plane, or with a warning of a field, did no better than predicting no change, and those with a gap of over 6 eV were about 1.2 eV off. The work and the dipole are unchecked. About a fifth of the library was added after this comparison: most of its magnets, ordered alloys and semimetals, every crystal of over 24 atoms, and those with Pr, Nd or a noble gas.", "properties": {"valence offset": {"bar": "missed, with a mean error in a change of 0.92 eV, against a bar of 0.35 and 1.76 for predicting no change", "least_change_taken_as_resolved": "0.95 eV"}, "conduction offset": {"bar": "missed, with a mean error in a change of 0.70 eV, against a bar of 0.35 and 1.42 for predicting no change", "least_change_taken_as_resolved": "0.95 eV"}}}, "warnings": ["Nothing tests how far the two crystals would react in time, or whether this interface could be grown. Other faces, endings or oxygen contents can give very different values."], "caution": "Some of these results are doubtful; see the notes after them.", "substrate": {"formula": "Si2N2O", "space_group": "Cmc2_1", "lattice_lengths_A": [8.874, 5.489, 4.849], "face": "(110)", "cells_in_the_ending": 1, "outer_planes_before_relaxing": "SiN, O at 0.6 Å, N at 1.2 Å, Si₂ at 1.6 Å", "on_the_relaxed_bare_face": "each element's outermost atom lies at a depth of 0.0 Å for N, 0.4 Å for Si and 0.5 Å for O", "hse06_gap_eV": 6.65, "r2scan_rvv10_gap_without_spin_orbit_coupling_eV": 5.54, "spin_orbit_coupling_included": false, "bare_ionisation_energy_eV": 7.83, "bare_electron_affinity_eV": 1.18}, "film": {"formula": "BiVO4", "space_group": "Pbcn", "lattice_lengths_A": [5.014, 11.925, 5.257], "face": "(010)", "cells_in_the_ending": 1, "outer_planes_before_relaxing": "O₂, BiV at 1.0 Å, O₂ at 1.9 Å, O₂ at 2.7 Å", "on_the_relaxed_bare_face": "each element's outermost atom lies at a depth of 0.0 Å for O, 1.0 Å for V and 1.0 Å for Bi", "note": "The lattice lengths are the unstrained crystal's, and the bare levels the strained film's.", "hse06_gap_eV": 3.55, "r2scan_rvv10_gap_without_spin_orbit_coupling_eV": 2.7, "spin_orbit_coupling_included": true, "bare_ionisation_energy_eV": 8.17, "bare_electron_affinity_eV": 4.62}, "fit": "1 cell of BiVO₄(010) on 1 of Si₂N₂O(110), with [100] along [001], in 25.3 Å² and 88 atoms; the film is strained by −0.8% and −3.3% in the plane and +1.8% along its normal", "values": {"valence_offset_eV": -0.36, "conduction_offset_eV": -3.46, "work_of_separation_J_per_m2": 2.23, "shortest_distance_across_A": 1.65, "interface_dipole_eV": -0.02, "alignment": "staggered (type II), with the lower conduction edge in BiVO₄ and the higher valence edge in Si₂N₂O"}, "standard_errors": {}, "definitions": {"valence_offset_eV": "The film's valence edge less the substrate's.", "conduction_offset_eV": "The film's conduction edge less the substrate's.", "work_of_separation_J_per_m2": "The energy to part the interface into two relaxed slabs, with the film still strained.", "shortest_distance_across_A": "The shortest distance between an atom of the substrate and one of the film.", "interface_dipole_eV": "How far joining raises the film's levels against the substrate's, from where a common vacuum level puts them."}, "search": ["the learned potential PET-MAD, with D3's dispersion, relaxed 32 placings, and has a work of separation of 2.22 J/m² for this one", "Si₂N₂O ends, before relaxing and in one cell of its face, in SiN, O at 0.6 Å, N at 1.2 Å, Si₂ at 1.6 Å", "BiVO₄ ends, before relaxing and in one cell of its face, in O₂, BiV at 1.0 Å, O₂ at 1.9 Å, O₂ at 2.7 Å"], "other_endings": [], "bonding": "shortest distance across 1.65 Å (O–Si, the film's atom first); contacts within 1.17 times their covalent radii and 0.7 Å of both atoms' shortest: O–Si 4.0 per nm² at 1.65 Å, Bi–N 4.0 per nm² at 2.24 Å", "structure": {"cell_A": [[4.849, 0.0, 0.0], [0.0, 5.217, 0.0], [0.0, 0.0, 56.0]], "symbols": "N Si O N Si Si N O Si N N Si O N Si Si N O Si N N Si O N Si Si N O Si N N Si O N Si Si N O Si N O O Bi V O O O O V Bi O O O O Bi V O O O O V Bi O O O O Bi V O O O O V Bi O O O O Bi V O O O O V Bi O O", "substrate_atoms": 40, "positions_from_the_learned_potential_A": [[0.73, 2.26, 7.24], [2.23, 2.62, 7.65], [2.81, 4.1, 7.76], [3.18, 1.46, 8.4], [0.03, 1.68, 8.64], [2.43, 0.01, 8.92], [0.75, 0.19, 9.21], [0.22, 2.77, 9.87], [4.85, 4.31, 10.32], [3.17, 4.71, 10.38], [0.75, 4.51, 11.86], [2.42, 4.88, 11.92], [2.68, 1.17, 12.46], [3.17, 3.77, 13.02], [4.85, 4.01, 13.33], [2.42, 2.33, 13.57], [0.75, 2.56, 13.89], [0.25, 5.16, 14.45], [4.85, 1.45, 14.98], [3.17, 1.84, 15.05], [0.75, 1.61, 16.52], [2.42, 1.99, 16.59], [2.68, 3.5, 17.12], [3.17, 0.89, 17.68], [4.85, 1.12, 18.0], [2.42, 4.66, 18.24], [0.75, 4.89, 18.55], [0.25, 2.27, 19.11], [4.85, 3.78, 19.65], [3.18, 4.19, 19.72], [0.77, 3.91, 21.17], [2.43, 4.33, 21.27], [2.63, 0.63, 21.82], [3.19, 3.22, 22.35], [0.01, 3.47, 22.66], [2.44, 1.78, 22.96], [0.79, 2.09, 23.32], [0.29, 4.7, 23.66], [4.82, 0.93, 24.3], [3.19, 1.34, 24.42], [3.23, 1.72, 48.75], [1.73, 3.97, 48.76], [0.07, 0.25, 47.79], [2.49, 2.86, 47.8], [3.74, 3.74, 46.88], [1.26, 1.98, 46.85], [1.23, 4.61, 46.0], [3.76, 1.1, 45.99], [2.49, 0.26, 45.13], [0.07, 2.86, 45.0], [1.75, 1.35, 44.09], [3.22, 4.38, 44.09], [0.85, 3.89, 42.71], [4.12, 1.83, 42.71], [2.49, 0.25, 41.83], [0.06, 2.86, 41.64], [1.3, 1.97, 40.76], [3.67, 3.75, 40.77], [3.67, 1.15, 39.96], [1.29, 4.58, 39.96], [0.06, 0.25, 39.09], [2.48, 2.86, 38.9], [4.12, 4.44, 38.01], [0.85, 1.28, 38.01], [3.27, 1.83, 36.65], [1.7, 3.89, 36.64], [0.06, 0.25, 35.76], [2.49, 2.86, 35.57], [3.73, 3.75, 34.7], [1.25, 1.97, 34.69], [1.25, 4.58, 33.89], [3.73, 1.14, 33.89], [2.49, 0.25, 33.02], [0.06, 2.86, 32.83], [1.7, 1.28, 31.94], [3.27, 4.44, 31.94], [0.9, 3.89, 30.6], [4.07, 1.84, 30.52], [2.45, 0.25, 29.71], [0.1, 2.86, 29.52], [1.22, 1.89, 28.67], [3.79, 3.85, 28.6], [3.5, 0.94, 27.57], [1.3, 4.51, 27.86], [4.71, 4.88, 27.11], [2.41, 2.3, 26.32], [4.31, 3.66, 26.06], [0.61, 0.85, 25.82]], "relaxed_positions_A": [[0.73, 2.26, 7.24], [2.23, 2.62, 7.65], [2.81, 4.1, 7.76], [3.18, 1.46, 8.4], [0.03, 1.68, 8.64], [2.43, 0.01, 8.92], [0.75, 0.19, 9.21], [0.22, 2.77, 9.87], [4.85, 4.31, 10.32], [3.17, 4.71, 10.38], [0.75, 4.51, 11.86], [2.42, 4.88, 11.92], [2.68, 1.17, 12.46], [3.17, 3.77, 13.02], [4.85, 4.01, 13.33], [2.42, 2.33, 13.57], [0.75, 2.56, 13.89], [0.25, 5.16, 14.45], [4.85, 1.45, 14.98], [3.17, 1.84, 15.05], [0.75, 1.61, 16.52], [2.42, 1.99, 16.59], [2.68, 3.5, 17.12], [3.17, 0.89, 17.68], [4.85, 1.12, 18.0], [2.42, 4.66, 18.24], [0.75, 4.89, 18.55], [0.25, 2.27, 19.11], [4.85, 3.78, 19.65], [3.18, 4.19, 19.72], [0.76, 3.91, 21.18], [2.42, 4.34, 21.27], [2.63, 0.64, 21.82], [3.18, 3.23, 22.37], [0.01, 3.48, 22.67], [2.43, 1.79, 22.96], [0.78, 2.09, 23.34], [0.3, 4.7, 23.68], [4.81, 0.93, 24.31], [3.18, 1.32, 24.43], [3.24, 1.76, 48.76], [1.74, 4.01, 48.77], [0.08, 0.29, 47.8], [2.5, 2.9, 47.8], [3.75, 3.78, 46.88], [1.27, 2.02, 46.85], [1.24, 4.65, 46.0], [3.77, 1.14, 45.99], [2.5, 0.3, 45.13], [0.08, 2.9, 45.01], [1.76, 1.39, 44.09], [3.23, 4.42, 44.1], [0.86, 3.93, 42.72], [4.14, 1.87, 42.72], [2.5, 0.29, 41.83], [0.07, 2.9, 41.64], [1.31, 2.01, 40.76], [3.68, 3.79, 40.77], [3.68, 1.19, 39.96], [1.31, 4.62, 39.97], [0.07, 0.29, 39.1], [2.49, 2.9, 38.9], [4.13, 4.48, 38.02], [0.87, 1.32, 38.02], [3.28, 1.87, 36.65], [1.71, 3.93, 36.64], [0.07, 0.29, 35.76], [2.5, 2.9, 35.57], [3.74, 3.79, 34.7], [1.27, 2.01, 34.7], [1.26, 4.61, 33.9], [3.74, 1.18, 33.89], [2.5, 0.29, 33.02], [0.08, 2.9, 32.83], [1.71, 1.32, 31.95], [3.29, 4.48, 31.95], [0.92, 3.93, 30.61], [4.08, 1.9, 30.54], [2.44, 0.3, 29.7], [0.1, 2.91, 29.52], [1.2, 1.91, 28.66], [3.77, 3.89, 28.63], [3.46, 0.95, 27.56], [1.28, 4.52, 27.9], [4.7, 4.89, 27.13], [2.39, 2.3, 26.29], [4.31, 3.67, 26.08], [0.6, 0.85, 25.83]], "largest_force_eV_per_A": 0.015}, "notes_on_the_results": {"known_limit": "Pbcn BiVO₄'s gap here, which adds spin–orbit shifts from r²SCAN in VASP to HSE06's edges at a set of k-points, is probably wider than HSE06's own. "}, "run_times": ["structure search with the learned potential PET-MAD and D3 (88 atoms): 230 s on 16 vCPUs (AMD EPYC).", "r²SCAN+rVV10 potentials and edges of a bulk crystal in our DFT code, 2 runs (10 to 24 atoms): 9 to 12 s each on 16 vCPUs (AMD EPYC).", "HSE06 band edges of a bulk crystal in our DFT code (10 atoms): 7 s on 16 vCPUs (AMD EPYC).", "HSE06 band edges of a bulk crystal in our DFT code (24 atoms): 12 s on 60 vCPUs (AMD EPYC).", "r²SCAN+rVV10 relaxation of a slab in our DFT code, 3 runs (40 to 88 atoms): 29 to 403 s each on 16 vCPUs (AMD EPYC, Intel Xeon).", "r²SCAN+rVV10 single point of a slab in our DFT code, 3 runs (40 to 88 atoms): 11 to 113 s each on 16 vCPUs (AMD EPYC, Intel Xeon)."]}